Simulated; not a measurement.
{"reaction": "NbCl5 + SiCl2 → Nb(SiCl3)Cl4", "what": "Insertion in the gas: SiCl2 inserts into the Nb–Cl bond.", "about": "One reaction of two uncharged molecules in the gas. The first is a precursor for atomic layer or chemical vapour deposition, a fragment of one or the product of its earlier exchanges, and the other a co-reactant, etchant, by-product or radical that it may meet. Such reactions run where doses overlap, and are only analogues of those on a surface. The reaction was listed by rule, so the same pair may react faster in another way, and its molecules may never have been made. Each is taken as a monomer, though some, such as BH3 and many of Al's, dimerise. Formulas show which atoms are joined, and no multiple bonds.", "method": {"program": "PySCF 2.15.1, in Gaussian basis sets with density fitting. Elements beyond Kr have scalar-relativistic core potentials, and lighter ones no relativity.", "search": "The learned potential OrbMol-v2 searched each molecule's shapes, conformers and spins. It sought the path from random guesses with the bonds half made, and by drawing the free molecules together, and followed each saddle down on both sides. Isomers of one complex are taken to interconvert freely.", "structures": "The lowest few forms of each molecule and the lowest path's saddles were relaxed in ωB97X-D3(BJ), in def2-TZVP with def2-SVP on C and H. So were that path's intermediates, and the reactants' complex and the deepest one where the potential binds them by over 34 kJ/mol, in one whole spin. That functional also gave the harmonic vibrations (by finite differences), the dipoles, the Mayer bond orders and the Hirshfeld charges, whose free atoms are spherical, spin-restricted Hartree–Fock ones.", "energies": "Single points on those structures in def2-TZVPD, with no counterpoise correction. ωB97M-V is the main method, and each molecule has the spin that is lowest in it. Open shells are unrestricted, and so is a singlet saddle, pair's complex or molecule with a partly filled d shell, where ωB97X-D3(BJ) finds that lower. Those states were tested for stability only in that functional, from which the others start. The d⁰ molecules of Cr, Ru and Os were tested too, unless a doubt says otherwise, but are taken as open shells only where all four functionals prefer that by 8 kJ/mol or more, since exact exchange favours it. Other singlet molecules are restricted and untested. r²SCAN has no exact exchange, and usually puts barriers too low. Spin–orbit coupling is left out, but for the levels of free O, OH and halogen atoms, which are from separate first-order PBE0 runs in our DFT code.", "CCSD(T)": "On restricted Hartree–Fock orbitals with a frozen core, in def2-TZVPP, plus MP2's change on going to def2-QZVPP. It isn't extrapolated to a complete basis. Transition metals' outer s and p shells, and the d shells of Ga to Br and In to I, are correlated in these valence bases with no counterpoise correction, which overbinds their saddles and complexes (by up to 26 kJ/mol, or 39%, in a few tests in MP2).", "thermal_terms": "Ideal gases at 1 bar, of rigid rotors with unscaled harmonic vibrations, each in one conformer. The entropy of modes under about 100 cm⁻¹ is damped by Grimme's formula. All the methods share these terms.", "rates": "Transition-state theory from the free reactants over each saddle, with Eckart's tunnelling. That is in series with their meeting, as hard spheres 5 Å across, and with the products' parting, by detailed balance with such a meeting (or for a single product, with its falling apart at kT/h). They're forward rates, in the limit of high pressure, with any complex in a steady state. An error of 10 kJ/mol changes one eightfold at 300 °C. The shared entropies' error can be tenfold too, and isn't in the spread."}, "known_errors": ["Against measurements on small molecules, ωB97M-V missed three of our five marks. Its reaction enthalpies are off by 7 kJ/mol on average (8%) in 27 cases with no transition metal, which passed, and by 20 (24%) in 14 with one, which missed. Its 16 rates of abstraction are off threefold on average, which passed. Its 12 other rates are off twentyfold, and their changes between like cases by 106%, which missed. The worst are its only two of transition metals: Ti(NMe2)4 with NH3 is ten million times too slow, for no known reason, and Fe(CO)4 with H2, which changes spin, 20,000 times too fast. Its 20 activation energies are off by 7 kJ/mol (42%), which missed. In that order CCSD(T), which lacks that Ti case, is off by 6%, 16%, elevenfold, eightfold and 21%. Four more cases have no calculated rate. Nearly all the rates are of silanes and germanes, and none is of Mo, W, Ru, Rh or Ir, nor of an exchange between centres, a silylation, an addition to an oxo or a transfer of O.", "In 47 random cases with a rate, most of them small, a separate search from other random starts gave one over ten times higher in 1 (2%), by 300,000 times, and over ten times lower in 2.", "DFT refines only the potential's lowest saddle for a stage, unless that fails. "], "molecules": {"NbCl5": {"spin": "singlet", "reacting_bonds": ["Nb–Cl 2.30 Å, order 1.13"], "charges_e": ["Nb +0.74"], "dipole_D": 0.02, "symmetry_number": 6}, "SiCl2": {"spin": "singlet", "dipole_D": 0.89, "symmetry_number": 2}, "Nb(SiCl3)Cl4": {"spin": "singlet", "reacting_bonds": ["Nb–Si 2.57 Å, order 0.92", "Si–Cl 2.03 Å, order 1.23"], "charges_e": ["Nb +0.61", "Si +0.18"], "dipole_D": 0.85, "symmetry_number": 2}}, "the_parted_bond_in_the_product": "Nb–Cl 4.05 Å, order 0.03", "reaction_enthalpy_at_298_K_kJ_mol": {"ωB97M-V": -135.0, "PW6B95-D3(BJ)": -139.2, "PBE0-D3(BJ)": -149.5, "r²SCAN-D4": -138.4, "CCSD(T)": -136.2, "range": "14.5 kJ/mol, 10% of their mean size", "signs": "agree"}, "of_which_zero_point_kJ_mol": 6.3, "reaction_entropy_at_298_K_J_mol_K": -171.2, "ωB97M-V_reaction_free_energy_at_1_bar_kJ_mol": {"100 °C": -70.4, "200 °C": -52.4, "300 °C": -34.5, "400 °C": -16.6}, "paths": [{"whole_spin": "singlet", "tries": 64, "path": "The lowest found. A lower one may exist.", "stages": [{"no_barrier": "On the potential the free reactants can fall together into the product with no barrier. ωB97X-D3(BJ) single points at 25 places on that approach, from +1 to -182 kJ/mol over those molecules in their lowest spins, show none over 4 kJ/mol, though one between two of them wouldn't show, and that functional and basis tend to bind more than ωB97M-V does."}], "lowest_complexes_found": [{"what": "the reactants' complex", "enthalpy_over_the_free_reactants_at_298_K_kJ_mol": {"ωB97M-V": -45.1, "PW6B95-D3(BJ)": -52.9, "PBE0-D3(BJ)": -52.2, "r²SCAN-D4": -46.3, "range": "7.8 kJ/mol, 16% of their mean size", "signs": "agree"}, "entropy_at_298_K_J_mol_K": -165.4, "parting": ["Nb–Cl 2.54 Å, order 0.61"], "forming": ["Nb–Si 3.53 Å, order 0.03", "Si–Cl 2.33 Å, order 0.65"], "other_bonds_between_the_two": ["Nb–Cl 2.54 Å, order 0.61"], "charge_on_the_first_reactants_atoms_e": 0.07}]}], "rates": {"no_saddle": "The methods enter only by the reaction's free energy, so their agreement says nothing of the rate's error.", "°C": [100, 200, 300, 400], "log10_rate_constant_cm3_per_molecule_and_s": {"hard spheres": [-9.6, -9.5, -9.5, -9.5]}, "ωB97M-V_log10_chance_per_collision": [0.0, 0.0, 0.0, 0.0], "ωB97M-V_limited_at_300_°C_by": "the reactants' meeting, so this is only a ceiling, and the need to line up can make the real rate far lower"}, "doubts": ["A single product has to lose its energy in collisions, so at a reactor's low pressure the rate can be far lower, or the product may fall apart in another way."], "run_times": ["search over shapes, conformers and spins, with the learned potential OrbMol-v2, 3 runs (3 to 9 atoms): 10 to 26 s each on 4 vCPUs (AMD EPYC).", "ωB97X-D3(BJ) relaxations and vibrations, and single points in four functionals, in PySCF (6 atoms): 462 s on 8 vCPUs (AMD EPYC).", "ωB97X-D3(BJ) relaxations and vibrations, and single points in four functionals, in PySCF (3 atoms): 74 s on 4 vCPUs (AMD EPYC).", "ωB97X-D3(BJ) relaxations and vibrations, and single points in four functionals, in PySCF (9 atoms): 1,246 s on 16 vCPUs (AMD EPYC).", "search for a reaction's path, with the learned potential OrbMol-v2 (9 atoms): 91 s on 16 vCPUs (Intel Xeon).", "ωB97X-D3(BJ) single points along a path, in PySCF (9 atoms): 595 s on 16 vCPUs (AMD EPYC).", "ωB97X-D3(BJ) relaxation of a complex, its vibrations, and single points in four functionals, in PySCF (9 atoms): 869 s on 16 vCPUs (Intel Xeon).", "CCSD(T) in a triple-zeta basis, and MP2 in that and a quadruple-zeta one, in PySCF (6 atoms): 583 s on 16 vCPUs (AMD EPYC).", "CCSD(T) in a triple-zeta basis, and MP2 in that and a quadruple-zeta one, in PySCF (3 atoms): 32 s on 4 vCPUs (AMD EPYC).", "CCSD(T) in a triple-zeta basis, and MP2 in that and a quadruple-zeta one, in PySCF (9 atoms): 2,621 s on 32 vCPUs (AMD EPYC)."]}